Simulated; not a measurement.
{"film": "amorphous InGaZnO₄ (cooled at 270 K/ps)", "defect": "an added N₂ molecule", "series": "N₂ molecules in amorphous InGaZnO₄ (cooled at 270 K/ps), from site to site", "method": "Plane-wave PAW DFT in our DFT code, at the one k-point (¼, ¼, ¼) and at the film's own fixed lattice. r²SCAN found the structures, with the middle of a smooth cutoff at 330 eV in the searches and then at 540 eV. HSE06, DD-PBE0 and HISS are single points at those structures, at 510 eV. DD-PBE0 has 1/ε∞ = 0.279 of exact exchange, by the film's calculated ε∞, and HISS is a double range-separated hybrid. An even number of electrons was relaxed without spin, and then tested for a lower magnetic state in r²SCAN, but not in the hybrids. \"HSE06, relaxed\" is no single point, but has each structure converged again in HSE06. At each charge DFT relaxed starting structures about the site. Where a first round of those gave a form of the wanted sort, with an even number of electrons, a learned potential proposed more. The lowest form of that sort was taken, which needn't be the lowest in the cell. Where hops were searched, it then settled, step by step, into any lower minimum that it reaches with its charge kept, either over less than 0.2 eV or, if that minimum is no hop away, by a way no higher than its lowest hop. The film wasn't annealed about it. Only whole, neutral N₂ was searched. The first starts lay within about 3.5 Å of the chosen O, and were followed wherever they relaxed to. No dispersion correction was added, which would lower a molecule's energy in the film. Its turning and rattling are treated as harmonic vibrations, which is crude in a wide void. A formation energy counts from the free molecule at rest. The edges are from a 2×2×2 mesh through Γ. Electrons that spread over more than a quarter of the atoms are the band's, and give no value. Atoms' charges and spins, lengths and harmonic wavenumbers are r²SCAN's, the last with all but the defect's own atoms held. A free energy adds the ideal gases, those atoms' modes and an O₂'s spin states, less the chosen O's three modes for each O of the film that those atoms include or replace, and no other change in the film's vibrations or edges. To see whether the glass itself had relaxed, each of r²SCAN's forms was undone and relaxed, which can miss a gain. A form one hop away wasn't, and may include one. It's the end of a hop that was recorded, and others may end lower. In, Ga and Zn count as bonded to O, F or N within 2.65, 2.35 and 2.5 Å, and to Cl within 0.35 more. Two anions are bonded within 2.1 Å, or 2.3 with Cl. A metal's count of O leaves out an added O₂. Its bond to O is broken or made if it passes that length by 0.15 Å on both sides. Coordinates are in Å from the middle of the defect's anions, or from the O that has most of a lone hole, as are a form's distances to the chosen site and to other forms. The film's change leaves out any atom that is added or taken out, with its bonds.", "film's_making": "The film is modelled by 8 cubic, periodic and stoichiometric cells of 168 atoms, with no surface and no hydrogen of their own. A learned potential cooled each from a melt, at 270 K/ps from 1,900 to 700 K, at no pressure. r²SCAN relaxed the cells to zero pressure, though a cube keeps a shear stress of about 1 GPa, and aged them: it put a vacancy (neutral, and +2) or a proton at each O, or a hydride beside each metal atom, relaxed, undid that and relaxed again, and kept any form that was over 0.04 eV lower with no O–O or metal–metal bond. A wider search can still find lower ones. A sputtered or ALD film isn't made so, and its structure may differ.", "known_errors": "At 30 sites of ten such defects in three compositions, r²SCAN's search was repeated with up to twice the starts and other random shakes. Of their 55 forms, 51 kept their energy within 0.05 eV. The other four differed by 0.3 to 0.5 eV (20 to 35% of r²SCAN's mean gap), two each way, so a search can miss a lower form. In cells four times as large, relaxed again in r²SCAN at the lower cutoff and with no new search, 55 formation energies moved by 0.13 eV, and 39 levels by 0.12 (root mean squares; both about 9% of that gap). Those of charged added O, of two holes and of two trapped electrons moved by up to 0.5. At the same structures, 16 r²SCAN levels differed in VASP by 0.04 eV, and 47 formation energies by 0.08 (root mean squares; 3 and 6% of that gap).", "lab_check": "No energy or level of this defect in an amorphous film was compared with a measurement, so those and their trends with composition are unchecked.", "cell": {"atoms": "In24 Ga24 Zn24 O96", "side_Å": 12.87, "film's_density_g/cm³": 5.75}, "site": "cell 4, site 151, an O that was chosen beside its cell's widest void", "cell's_gap_eV": {"r²SCAN": 1.23, "HSE06": 2.37, "DD-PBE0": 3.34, "HISS": 3.25, "HSE06, relaxed": 2.43}, "charges": [{"charge": "0", "starting_structures": "27", "it_is": "an N₂ molecule", "bonds": ["N–N at 1.094 Å"], "its_anions": [{"atom": "N", "its_metals_(and_how_many_O_each_has)": "In at 2.62 Å (5 O)", "Bader_charge_e": -0.09}, {"atom": "N", "its_metals_(and_how_many_O_each_has)": "none", "Bader_charge_e": 0.04}], "from_the_chosen_site_Å": 2.56, "film's_change": {"furthest_move": "Zn by 0.79 Å", "move_over_0.5_Å": "1 Zn and 2 O", "bonds_broken": "1 In–O and 2 Zn–O", "bonds_made": "3 Zn–O"}, "atoms_within_3.5_Å_xyz": "N 0.00 0.05 0.55; N 0.00 -0.05 -0.54; O -2.55 0.95 0.70; O 2.64 -0.81 -0.71; O 2.01 1.84 0.84; O 0.04 2.31 -1.69; Zn 1.93 -1.99 0.74; In -1.48 0.18 2.70; Zn 1.54 -1.13 -2.48; O -2.04 -1.63 1.80; O 0.51 -3.15 0.00; O -0.26 -1.94 -2.66; Ga -3.24 -0.80 0.63; Ga -0.77 -3.12 -1.37", "its_own_atoms'_wavenumbers_cm⁻¹": [2385, 246, 211, 177, 149, 110], "formation_energy_eV": {"r²SCAN": 0.36, "HSE06": 0.67, "DD-PBE0": 0.63, "HISS": 0.47, "HSE06, relaxed": 0.67}, "to_add_for_a_free_energy_eV": {"against": "1 bar of N₂"}}], "note_on_the_runs": "A run of rough relaxations has up to four, with the time of all and the steps of the longest.", "run_times": ["rough r²SCAN relaxations of a search, in our DFT code, 8 runs (168 to 170 atoms): 101 to 1,854 s each on 4 vCPUs (AMD EPYC, Intel Xeon).", "relaxations with a learned potential, and not DFT (170 atoms): 8 s on one shared H100.", "r²SCAN relaxation and single point, in our DFT code, 2 runs (168 to 170 atoms): 293 to 416 s each on 8 vCPUs (Intel Xeon).", "single points in HSE06, DD-PBE0, HISS, with the search for lower states, in our DFT code (170 atoms): 72 s on one H100.", "HSE06 relaxation and single point, in our DFT code (170 atoms): 27 s on one H100.", "r²SCAN force constants by finite differences, in our DFT code, 2 runs (168 to 170 atoms): 303 to 477 s each on 8 vCPUs (AMD EPYC, Intel Xeon).", "the molecule N₂ in each method, with its modes, in our DFT code (2 atoms): 132 s on 8 vCPUs (AMD EPYC).", "rough r²SCAN relaxations of a search, in our DFT code (168 atoms): 53 s on 8 vCPUs (AMD EPYC).", "r²SCAN relaxation and single point, in our DFT code (168 atoms): 19 s on one H200.", "single points in HSE06, DD-PBE0, HISS, with the search for lower states, in our DFT code (168 atoms): 38 s on one H200.", "HSE06 relaxation and single point, in our DFT code (168 atoms): 20 s on one H200.", "single points in r²SCAN, HSE06, DD-PBE0, HISS, with the search for lower states, in our DFT code (168 atoms): 122 s on one H200.", "single points in HSE06, with the search for lower states, in our DFT code (168 atoms): 40 s on one H200."]}